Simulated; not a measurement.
{"material": "P6₃/mmc Ti₂AlC(0001) on I-42d MgSiAs₂(110)", "family": "metals on semiconductors and insulators", "design": {"substrate": "MgSiAs2", "film": "Ti2AlC", "fit": 1}, "method": "One abrupt interface between two stoichiometric slabs in vacuum, at 0 K, with the film strained to the substrate. Indices are on the axes of each space group's standard setting. Each crystal was relaxed beforehand in r²SCAN+rVV10 in VASP. The learned potential PET-MAD ranked its faces and endings, and with D3 chose the arrangement, and but for magnetic metals and some other magnets set the film's thinning and inner displacements and each slab's far face, which DFT holds as they are. r²SCAN+rVV10 in our DFT code (PAW, 480 eV, dipole correction) relaxed up to 6 Å on each side of the interface, and the same atoms of each slab alone, for up to three pairs of endings. The values are those of the pair with the highest work of separation less the cost of its two cuts, which is the potential's less what the bare slabs gain in DFT. Band edges are those of the unstrained bulk crystals in HSE06, plus any spin–orbit shift from r²SCAN in VASP, lined up by the atoms' potentials in each slab's middle, and followed to the interface along any field there.", "check_against_measurements": {"summary": "The barriers were compared with published measurements on 249 pairs, whatever face was measured and with a pair's two barriers related by its measured gap, and were 0.45 eV off for electrons and 0.53 for holes (root mean square), with the largest misses on wide gaps. Their differences between two substrates under one metal beat predicting none, though for electrons only narrowly without the gaps of over 5 eV, but those between two metals on one substrate didn't: they were 0.44 eV off against 0.38, though 70% of those measured at 0.2 eV or more had the right sign. The works were compared with those of 62 pairs, mostly from liquid drops on ceramics or glass and then raised by 28% (the median by which the solid metals' calculated surface energies exceed their liquids' measured surface tensions), and were 0.76 J/m² too high on average, most of all on nitrides, SiC and diamond, and their differences were worse than predicting none (1.04 against 0.54 J/m²). The dipole is unchecked. Where two metals' barriers were calculated to differ by 0.65 eV or more, the measured difference was typically a third of that, so a ranking of metals is the calculation's, and may not hold in real contacts. The 25 electron barriers that were calculated at 0.6 eV or less, with 1.5 eV or more for holes, were 0.5 eV too low on average. About a fifth of the library was added after this comparison: most of its magnets, ordered alloys and semimetals, every crystal of over 24 atoms, and those with Pr, Nd or a noble gas. Eleven electron barriers with those metals, seven of them Cr's, were then 0.77 eV off, or 0.43 without Cr on BN, which was 2.2 eV too low. Three more were stopped unfinished.", "properties": {"electron barrier": {"bar": "missed, with an error in a change of substrate of 0.63 eV, against a bar of 0.40 and 1.31 for predicting no change", "least_change_taken_as_resolved": "0.65 eV"}, "hole barrier": {"bar": "missed, with an error in a change of substrate of 0.80 eV, against a bar of 0.40 and 1.71 for predicting no change", "least_change_taken_as_resolved": "0.8 eV"}}, "failed": {"a barrier's change between two metals on one substrate": "an error of 0.44 eV, against a bar of 0.40 and 0.38 for predicting no change", "work of separation": "an error in a change of 1.04 J/m², against a bar of 0.45 and 0.54 for predicting no change"}}, "known_limit": "Against measurements of liquid metals on crystals with a gap, this method's works of separation did worse than predicting no change. They are those of ideal, clean faces, and can be many times the measured ones, above all on diamond, SiC and nitrides. Our DFT code often warns that a k-mesh, which is shifted off Γ, lacks the crystal's symmetry. For 107 bulk crystals with that warning, the HSE06 gaps were within 0.1 eV of VASP's. Its effect on the slabs is untested.", "warnings": ["Nothing tests how far the two crystals would react in time, or whether this interface could be grown. Other faces, endings or oxygen contents can give very different values."], "substrate": {"formula": "MgSiAs2", "space_group": "I-42d", "lattice_lengths_A": [5.901, 5.901, 10.67], "face": "(110)", "cells_in_the_ending": 1, "outer_planes_before_relaxing": "MgSiAs, As at 0.3 Å, MgSiAs at 2.2 Å, As at 2.4 Å", "on_the_relaxed_bare_face": "each element's outermost atom lies at a depth of 0.0 Å for As, 0.8 Å for Mg and 0.9 Å for Si", "hse06_gap_eV": 1.76, "r2scan_rvv10_gap_without_spin_orbit_coupling_eV": 1.47, "spin_orbit_coupling_included": true, "bare_ionisation_energy_eV": 5.51, "bare_electron_affinity_eV": 3.75}, "film": {"formula": "Ti2AlC", "space_group": "P6_3/mmc", "lattice_lengths_A": [3.052, 3.052, 13.682], "face": "(0001)", "cells_in_the_ending": 1, "outer_planes_before_relaxing": "Ti, C at 1.1 Å, Ti at 2.3 Å", "on_the_relaxed_bare_face": "each element's outermost atom lies at a depth of 0.0 Å for Ti, 1.1 Å for C and 4.5 Å for Al", "note": "The lattice lengths are the unstrained crystal's, and the bare levels the strained film's.", "bare_work_function_eV": 4.79}, "fit": "16 cells of Ti₂AlC(0001) on 3 of MgSiAs₂(110), with [10-10] along [001], in 133.6 Å² and 260 atoms; the film is strained by +2.5% and +0.9% in the plane and −0.8% along its normal", "values": {"electron_barrier_eV": 0.45, "hole_barrier_eV": 1.3, "work_of_separation_J_per_m2": 3.1, "shortest_distance_across_A": 2.5, "interface_dipole_eV": 0.58}, "standard_errors": {}, "definitions": {"electron_barrier_eV": "The substrate's conduction edge less the Fermi level.", "hole_barrier_eV": "The Fermi level less the substrate's valence edge.", "work_of_separation_J_per_m2": "The energy to part the interface into two relaxed slabs, with the film still strained.", "shortest_distance_across_A": "The shortest distance between an atom of the substrate and one of the film.", "interface_dipole_eV": "How far joining raises the film's levels against the substrate's, from where a common vacuum level puts them."}, "search": ["the learned potential PET-MAD, with D3's dispersion, relaxed 32 placings of 2 pairs of endings, and has a work of separation of 3.25 J/m² for this one", "MgSiAs₂ ends, before relaxing and in one cell of its face, in MgSiAs, As at 0.3 Å, MgSiAs at 2.2 Å, As at 2.4 Å", "Ti₂AlC ends, before relaxing and in one cell of its face, in Ti, C at 1.1 Å, Ti at 2.3 Å"], "other_endings": [], "bonding": "shortest distance across 2.50 Å (Ti–Si, the film's atom first); contacts within 1.17 times their covalent radii and 0.7 Å of both atoms' shortest: Ti–Si 6.7 per nm² at 2.50–3.07 Å, Ti–As 12.7 per nm² at 2.54–3.08 Å, Ti–Mg 6.7 per nm² at 2.79–3.30 Å", "structure": {"cell_A": [[-8.404, 6.573, 0.0], [-3.509, -13.147, 0.0], [0.0, 0.0, 48.0]], "symbols": "As Mg Si As As Mg Si As As Mg Si As As Mg Si As As Mg Si As As Mg Si As As Mg Si As As Mg Si As As Mg Si As As Mg Si As As Mg Si As As Mg Si As As Mg Si As As Mg Si As As Mg Si As As Mg Si As As Mg Si As As Mg Si As As Mg Si As As Mg Si As As Mg Si As As Mg Si As As Mg Si As As Mg Si As As Mg Si As As Mg Si As As Mg Si As As Mg Si As As Mg Si As As Mg Si As As Mg Si As As Mg Si As As Mg Si As Al Ti C Ti Al Ti C Ti Al Ti C Ti Al Ti C Ti Al Ti C Ti Al Ti C Ti Al Ti C Ti Al Ti C Ti Al Ti C Ti Al Ti C Ti Al Ti C Ti Al Ti C Ti Al Ti C Ti Al Ti C Ti Al Ti C Ti Al Ti C Ti Al Ti C Ti Al Ti C Ti Al Ti C Ti Al Ti C Ti Al Ti C Ti Al Ti C Ti Al Ti C Ti Al Ti C Ti Al Ti C Ti Al Ti C Ti Al Ti C Ti Al Ti C Ti Al Ti C Ti Al Ti C Ti Al Ti C Ti Al Ti C Ti", "substrate_atoms": 132, "positions_from_the_learned_potential_A": [[-2.75, -5.95, 6.65], [-2.3, -3.51, 7.43], [-4.64, -6.7, 7.53], [-8.3, 4.17, 7.08], [-7.76, 0.91, 8.98], [-1.82, -6.57, 9.06], [-7.57, 3.27, 9.14], [-3.7, -2.57, 9.37], [-8.7, 3.98, 11.1], [-5.16, -6.58, 11.26], [-2.55, -3.29, 11.28], [-2.71, -5.64, 11.39], [-3.53, -2.35, 13.19], [-5.96, -3.29, 13.34], [-1.75, -6.57, 13.34], [-7.92, 0.7, 13.49], [-2.9, -5.87, 15.28], [-2.57, -3.29, 15.43], [-5.14, -6.57, 15.43], [-8.55, 4.23, 15.58], [-7.73, 0.94, 17.36], [-3.39, -0.0, 17.51], [-5.96, -3.29, 17.51], [-3.71, -2.58, 17.66], [-8.73, 3.99, 19.45], [-5.14, -6.57, 19.6], [-2.57, -3.29, 19.6], [-2.71, -5.63, 19.75], [-3.53, -2.35, 21.54], [-5.96, -3.29, 21.69], [-1.75, -6.57, 21.69], [-7.92, 0.7, 21.84], [-2.94, -5.85, 23.58], [-2.57, -3.3, 23.73], [-5.17, -6.59, 23.76], [-8.61, 4.28, 23.97], [-7.69, 0.89, 25.6], [-3.36, 0.01, 25.71], [-5.85, -3.27, 25.85], [-3.61, -2.6, 26.02], [-8.5, 3.45, 28.01], [-4.77, -6.04, 27.77], [-2.69, -3.33, 28.08], [-2.09, -5.78, 28.08], [-4.38, 0.63, 6.65], [-3.93, 3.06, 7.43], [-6.28, -0.13, 7.53], [-5.04, -8.98, 7.08], [-4.5, -12.24, 8.98], [-3.45, 0.01, 9.06], [-4.3, -9.88, 9.14], [-5.34, 4.01, 9.37], [-5.44, -9.17, 11.1], [-6.79, -0.01, 11.26], [-7.69, -9.86, 11.28], [-4.34, 0.93, 11.39], [-8.67, -8.92, 13.19], [-7.59, 3.29, 13.34], [-3.39, -0.0, 13.34], [-1.14, 0.7, 13.49], [-4.53, 0.7, 15.28], [-4.2, 3.29, 15.43], [-6.77, -0.0, 15.43], [-5.28, -8.92, 15.58], [-4.47, -12.21, 17.36], [-8.53, -6.57, 17.51], [-7.59, 3.29, 17.51], [-5.35, 3.99, 17.66], [-5.47, -9.16, 19.45], [-6.77, -0.0, 19.6], [-4.2, 3.29, 19.6], [-4.34, 0.94, 19.75], [-8.67, -8.92, 21.54], [-7.59, 3.29, 21.69], [-3.39, -0.0, 21.69], [-1.14, 0.7, 21.84], [-4.54, 0.73, 23.57], [-7.67, -9.85, 23.79], [-6.74, -0.02, 23.7], [-5.23, -8.93, 24.06], [-4.5, -12.08, 25.69], [-8.6, -6.62, 26.07], [-7.56, 3.23, 25.79], [-5.35, 3.88, 26.07], [-5.07, -8.9, 28.15], [-6.69, -0.04, 27.74], [-5.17, 2.84, 28.17], [-3.98, 0.62, 28.12], [-9.52, -5.95, 6.65], [-9.07, -3.51, 7.43], [-11.42, -6.7, 7.53], [-6.67, -2.41, 7.08], [-6.13, -5.66, 8.98], [-8.59, -6.57, 9.06], [-5.94, -3.3, 9.14], [-10.48, -2.57, 9.37], [-7.07, -2.6, 11.1], [-0.02, -0.01, 11.26], [-9.32, -3.29, 11.28], [-9.48, -5.64, 11.39], [-10.3, -2.35, 13.19], [-4.33, -9.86, 13.34], [-8.53, -6.57, 13.34], [-6.28, -5.87, 13.49], [-9.67, -5.87, 15.28], [-9.34, -3.29, 15.43], [0.0, 0.0, 15.43], [-6.91, -2.35, 15.58], [-6.1, -5.63, 17.36], [-10.16, -0.0, 17.51], [-4.33, -9.86, 17.51], [-10.49, -2.58, 17.66], [-7.1, -2.58, 19.45], [0.0, 0.0, 19.6], [-9.34, -3.29, 19.6], [-9.49, -5.63, 19.75], [-10.3, -2.35, 21.54], [-4.33, -9.86, 21.69], [-8.53, -6.57, 21.69], [-6.28, -5.87, 21.84], [-9.62, -5.94, 23.69], [-9.29, -3.36, 23.73], [-3.5, -13.08, 23.79], [-6.89, -2.35, 23.96], [-6.14, -5.62, 25.67], [-10.1, -0.04, 25.68], [-4.2, -9.71, 26.06], [-10.33, -2.58, 25.97], [-6.83, -2.93, 27.98], [-0.48, -0.31, 27.79], [-9.3, -2.59, 28.1], [-9.81, -6.0, 28.27], [-4.15, -0.13, 41.35], [-5.55, 0.97, 39.14], [-5.82, -0.81, 37.99], [-4.15, -0.13, 36.86], [-5.56, 0.97, 34.63], [-4.18, -0.14, 32.37], [-5.83, -0.81, 31.19], [-5.56, 1.01, 30.14], [-1.08, -0.54, 41.35], [-2.49, 0.56, 39.14], [-2.75, -1.22, 37.99], [-1.09, -0.54, 36.86], [-2.49, 0.56, 34.63], [-1.1, -0.55, 32.42], [-2.77, -1.22, 31.23], [-2.44, 0.53, 30.19], [-8.35, 3.16, 41.35], [-1.35, -2.32, 39.14], [-1.61, -4.1, 37.99], [-8.36, 3.16, 36.86], [-1.36, -2.32, 34.63], [-8.36, 3.15, 32.37], [-1.62, -4.09, 31.21], [-1.34, -2.26, 30.12], [-5.28, 2.75, 41.35], [-6.69, 3.84, 39.14], [-6.95, 2.06, 37.99], [-5.29, 2.75, 36.86], [-6.7, 3.84, 34.63], [-5.29, 2.75, 32.39], [-6.98, 2.08, 31.22], [-6.69, 3.83, 30.09], [-5.73, -10.81, 41.35], [-7.13, -9.71, 39.14], [-3.89, 1.65, 37.99], [-5.74, -10.81, 36.86], [-7.14, -9.71, 34.63], [-5.74, -10.82, 32.42], [-3.88, 1.65, 31.28], [-7.08, -9.74, 30.1], [-11.07, -4.65, 41.35], [-4.07, -10.13, 39.14], [-4.33, -11.9, 37.99], [-11.07, -4.65, 36.86], [-4.07, -10.12, 34.63], [-11.06, -4.64, 32.45], [-4.32, -11.9, 31.33], [-4.06, -10.15, 30.18], [-8.0, -5.06, 41.35], [-9.41, -3.96, 39.14], [-9.67, -5.74, 37.99], [-8.01, -5.06, 36.86], [-9.41, -3.96, 34.63], [-7.97, -5.05, 32.42], [-9.64, -5.77, 31.39], [-9.41, -4.03, 30.17], [-9.93, -7.52, 41.35], [-11.34, -6.43, 39.14], [-8.09, 4.94, 37.99], [-9.94, -7.52, 36.86], [-11.34, -6.43, 34.63], [-9.92, -7.57, 32.43], [-8.08, 4.93, 31.27], [-11.3, -6.4, 30.28], [-6.86, -7.93, 41.35], [-8.27, -6.84, 39.14], [-8.54, -8.62, 37.99], [-6.87, -7.93, 36.86], [-8.28, -6.84, 34.63], [-6.87, -7.95, 32.4], [-8.52, -8.64, 31.23], [-8.29, -6.83, 30.18], [-3.8, -8.35, 41.35], [-5.21, -7.25, 39.14], [-5.47, -9.03, 37.99], [-3.81, -8.35, 36.86], [-5.21, -7.25, 34.63], [-3.77, -8.35, 32.41], [-5.44, -9.06, 31.32], [-5.22, -7.29, 30.21], [-9.14, -2.18, 41.35], [-2.14, -7.66, 39.14], [-10.81, -2.87, 37.99], [-9.15, -2.18, 36.86], [-2.15, -7.66, 34.63], [-9.15, -2.17, 32.38], [-10.8, -2.88, 31.25], [-2.13, -7.66, 30.07], [-6.07, -2.59, 41.35], [-7.48, -1.5, 39.14], [-7.74, -3.28, 37.99], [-6.08, -2.59, 36.86], [-7.49, -1.5, 34.63], [-6.08, -2.57, 32.35], [-7.74, -3.29, 31.24], [-7.52, -1.5, 30.11], [-4.94, -5.47, 41.35], [-6.34, -4.37, 39.14], [-6.61, -6.15, 37.99], [-4.94, -5.47, 36.86], [-6.35, -4.37, 34.63], [-4.94, -5.46, 32.4], [-6.6, -6.16, 31.27], [-6.3, -4.41, 30.13], [-1.87, -5.88, 41.35], [-3.28, -4.78, 39.14], [-3.54, -6.56, 37.99], [-1.88, -5.88, 36.86], [-3.28, -4.78, 34.63], [-1.88, -5.88, 32.36], [-3.54, -6.59, 31.25], [-3.32, -4.8, 30.13], [-7.21, 0.28, 41.35], [-8.62, 1.38, 39.14], [-8.88, -0.4, 37.99], [-7.22, 0.28, 36.86], [-8.62, 1.38, 34.63], [-7.24, 0.29, 32.34], [-8.91, -0.39, 31.2], [-8.64, 1.4, 30.02], [-3.01, -3.0, 41.35], [-4.41, -1.91, 39.14], [-4.68, -3.69, 37.99], [-3.02, -3.0, 36.86], [-4.42, -1.91, 34.63], [-3.03, -3.0, 32.36], [-4.69, -3.66, 31.22], [-4.4, -1.89, 30.04]], "relaxed_positions_A": [[-2.75, -5.95, 6.65], [-2.3, -3.51, 7.43], [-4.64, -6.7, 7.53], [-8.3, 4.17, 7.08], [-7.76, 0.91, 8.98], [-1.82, -6.57, 9.06], [-7.57, 3.27, 9.14], [-3.7, -2.57, 9.37], [-8.7, 3.98, 11.1], [-5.16, -6.58, 11.26], [-2.55, -3.29, 11.28], [-2.71, -5.64, 11.39], [-3.53, -2.35, 13.19], [-5.96, -3.29, 13.34], [-1.75, -6.57, 13.34], [-7.92, 0.7, 13.49], [-2.9, -5.87, 15.28], [-2.57, -3.29, 15.43], [-5.14, -6.57, 15.43], [-8.55, 4.23, 15.58], [-7.73, 0.94, 17.36], [-3.39, 0.0, 17.51], [-5.96, -3.29, 17.51], [-3.71, -2.58, 17.66], [-8.73, 3.99, 19.45], [-5.14, -6.57, 19.6], [-2.57, -3.29, 19.6], [-2.71, -5.63, 19.75], [-3.53, -2.35, 21.54], [-5.96, -3.29, 21.69], [-1.75, -6.57, 21.69], [-7.92, 0.7, 21.84], [-2.94, -5.8, 23.58], [-2.63, -3.24, 23.8], [-5.16, -6.57, 23.77], [-8.63, 4.28, 23.99], [-7.69, 0.9, 25.59], [-3.41, 0.07, 25.81], [-5.91, -3.28, 25.88], [-3.69, -2.55, 26.1], [-8.3, 3.41, 28.11], [-4.73, -6.0, 27.79], [-2.85, -3.28, 28.18], [-2.0, -5.81, 28.15], [-4.38, 0.63, 6.65], [-3.93, 3.06, 7.43], [-6.28, -0.13, 7.53], [-5.04, -8.98, 7.08], [-4.5, -12.24, 8.98], [-3.45, 0.01, 9.06], [-4.3, -9.88, 9.14], [-5.34, 4.01, 9.37], [-5.44, -9.17, 11.1], [-6.79, -0.01, 11.26], [-7.69, -9.86, 11.28], [-4.34, 0.93, 11.39], [-8.67, -8.92, 13.19], [-7.59, 3.29, 13.34], [-3.39, 0.0, 13.34], [-1.14, 0.7, 13.49], [-4.53, 0.7, 15.28], [-4.2, 3.29, 15.43], [-6.77, 0.0, 15.43], [-5.28, -8.92, 15.58], [-4.47, -12.21, 17.36], [-8.53, -6.57, 17.51], [-7.59, 3.29, 17.51], [-5.35, 3.99, 17.66], [-5.47, -9.16, 19.45], [-6.77, 0.0, 19.6], [-4.2, 3.29, 19.6], [-4.34, 0.94, 19.75], [-8.67, -8.92, 21.54], [-7.59, 3.29, 21.69], [-3.39, 0.0, 21.69], [-1.14, 0.7, 21.84], [-4.53, 0.72, 23.58], [-7.63, -9.85, 23.77], [-6.73, -0.02, 23.7], [-5.21, -8.91, 24.04], [-4.51, -12.08, 25.69], [-8.66, -6.56, 26.06], [-7.54, 3.25, 25.81], [-5.35, 3.95, 25.97], [-5.04, -8.9, 28.18], [-6.68, -0.02, 27.75], [-5.1, 3.2, 28.16], [-3.96, 0.98, 28.16], [-9.52, -5.95, 6.65], [-9.07, -3.51, 7.43], [-11.42, -6.7, 7.53], [-6.67, -2.41, 7.08], [-6.13, -5.66, 8.98], [-8.59, -6.57, 9.06], [-5.94, -3.3, 9.14], [-10.48, -2.57, 9.37], [-7.07, -2.6, 11.1], [-0.02, -0.01, 11.26], [-9.32, -3.29, 11.28], [-9.48, -5.64, 11.39], [-10.3, -2.35, 13.19], [-4.33, -9.86, 13.34], [-8.53, -6.57, 13.34], [-6.28, -5.87, 13.49], [-9.67, -5.87, 15.28], [-9.34, -3.29, 15.43], [0.0, 0.0, 15.43], [-6.91, -2.35, 15.58], [-6.1, -5.63, 17.36], [-10.16, 0.0, 17.51], [-4.33, -9.86, 17.51], [-10.49, -2.58, 17.66], [-7.1, -2.58, 19.45], [0.0, 0.0, 19.6], [-9.34, -3.29, 19.6], [-9.49, -5.63, 19.75], [-10.3, -2.35, 21.54], [-4.33, -9.86, 21.69], [-8.53, -6.57, 21.69], [-6.28, -5.87, 21.84], [-9.64, -5.92, 23.67], [-9.28, -3.35, 23.72], [-3.52, -13.08, 23.8], [-6.88, -2.35, 23.95], [-6.15, -5.63, 25.68], [-10.12, -0.0, 25.7], [-4.2, -9.7, 26.05], [-10.33, -2.56, 25.94], [-6.95, -3.01, 28.04], [-0.49, -0.36, 27.78], [-9.43, -2.58, 28.12], [-9.82, -5.95, 28.29], [-4.12, -0.18, 41.4], [-5.52, 0.92, 39.19], [-5.79, -0.86, 38.04], [-4.13, -0.18, 36.91], [-5.53, 0.92, 34.68], [-4.14, -0.19, 32.41], [-5.8, -0.86, 31.24], [-5.54, 0.94, 30.19], [-1.05, -0.59, 41.4], [-2.46, 0.51, 39.19], [-2.72, -1.27, 38.04], [-1.06, -0.59, 36.91], [-2.47, 0.51, 34.68], [-1.07, -0.6, 32.46], [-2.74, -1.27, 31.27], [-2.43, 0.5, 30.2], [-8.32, 3.11, 41.4], [-1.32, -2.37, 39.19], [-1.59, -4.15, 38.04], [-8.33, 3.11, 36.91], [-1.33, -2.37, 34.68], [-8.34, 3.1, 32.41], [-1.58, -4.14, 31.23], [-1.31, -2.3, 30.12], [-5.26, 2.7, 41.4], [-6.66, 3.79, 39.19], [-6.93, 2.02, 38.04], [-5.26, 2.7, 36.91], [-6.67, 3.8, 34.68], [-5.26, 2.7, 32.42], [-6.94, 2.04, 31.27], [-6.65, 3.79, 30.15], [-5.7, -10.86, 41.4], [-7.11, -9.76, 39.19], [-3.86, 1.6, 38.04], [-5.71, -10.86, 36.91], [-7.11, -9.76, 34.68], [-5.7, -10.87, 32.45], [-3.86, 1.59, 31.33], [-7.06, -9.82, 30.12], [-11.04, -4.7, 41.4], [-4.04, -10.17, 39.19], [-4.31, -11.95, 38.04], [-11.05, -4.7, 36.91], [-4.05, -10.17, 34.68], [-11.03, -4.69, 32.47], [-4.3, -11.96, 31.35], [-4.04, -10.2, 30.19], [-7.97, -5.11, 41.4], [-9.38, -4.01, 39.19], [-9.64, -5.79, 38.04], [-7.98, -5.11, 36.91], [-9.39, -4.01, 34.68], [-7.95, -5.1, 32.44], [-9.61, -5.82, 31.4], [-9.37, -4.07, 30.17], [-9.9, -7.57, 41.4], [-11.31, -6.48, 39.19], [-8.06, 4.89, 38.04], [-9.91, -7.57, 36.91], [-11.31, -6.47, 34.68], [-9.89, -7.61, 32.46], [-8.05, 4.89, 31.31], [-11.29, -6.46, 30.3], [-6.84, -7.98, 41.4], [-8.24, -6.89, 39.19], [-8.51, -8.67, 38.04], [-6.84, -7.98, 36.91], [-8.25, -6.88, 34.68], [-6.84, -8.0, 32.43], [-8.48, -8.68, 31.27], [-8.27, -6.88, 30.19], [-3.77, -8.39, 41.4], [-5.18, -7.3, 39.19], [-5.44, -9.08, 38.04], [-3.78, -8.39, 36.91], [-5.18, -7.3, 34.68], [-3.75, -8.41, 32.43], [-5.41, -9.1, 31.33], [-5.18, -7.32, 30.23], [-9.11, -2.23, 41.4], [-2.11, -7.71, 39.19], [-10.78, -2.91, 38.04], [-9.12, -2.23, 36.91], [-2.12, -7.71, 34.68], [-9.11, -2.23, 32.4], [-10.77, -2.93, 31.26], [-2.1, -7.7, 30.11], [-6.05, -2.64, 41.4], [-7.45, -1.55, 39.19], [-7.72, -3.33, 38.04], [-6.05, -2.64, 36.91], [-7.46, -1.54, 34.68], [-6.06, -2.62, 32.4], [-7.7, -3.32, 31.26], [-7.48, -1.5, 30.13], [-4.91, -5.52, 41.4], [-6.31, -4.42, 39.19], [-6.58, -6.2, 38.04], [-4.92, -5.52, 36.91], [-6.32, -4.42, 34.68], [-4.91, -5.51, 32.44], [-6.58, -6.21, 31.29], [-6.28, -4.45, 30.16], [-1.84, -5.93, 41.4], [-3.25, -4.83, 39.19], [-3.51, -6.61, 38.04], [-1.85, -5.93, 36.91], [-3.26, -4.83, 34.68], [-1.85, -5.92, 32.4], [-3.52, -6.63, 31.29], [-3.29, -4.86, 30.16], [-7.18, 0.23, 41.4], [-8.59, 1.33, 39.19], [-8.85, -0.45, 38.04], [-7.19, 0.23, 36.91], [-8.6, 1.33, 34.68], [-7.21, 0.25, 32.4], [-8.88, -0.43, 31.24], [-8.6, 1.34, 30.08], [-2.98, -3.05, 41.4], [-4.39, -1.96, 39.19], [-4.65, -3.74, 38.04], [-2.99, -3.05, 36.91], [-4.39, -1.95, 34.68], [-2.99, -3.05, 32.4], [-4.66, -3.72, 31.28], [-4.36, -1.97, 30.12]], "largest_force_eV_per_A": 0.074}, "run_times": ["structure search with the learned potential PET-MAD and D3 (260 atoms): 344 s on 16 vCPUs (Intel Xeon).", "r²SCAN+rVV10 potentials and edges of a bulk crystal in our DFT code (8 atoms): 14 s on 16 vCPUs (Intel Xeon).", "HSE06 band edges of a bulk crystal in our DFT code (8 atoms): 16 s on 16 vCPUs (AMD EPYC).", "r²SCAN+rVV10 relaxation of a slab in our DFT code, 3 runs (128 to 260 atoms): 153 to 1,995 s each on 16 vCPUs (AMD EPYC, Intel Xeon).", "r²SCAN+rVV10 single point of a slab in our DFT code (260 atoms): 802 s on 60 vCPUs (Intel Xeon).", "r²SCAN+rVV10 single point of a slab in our DFT code, 2 runs (128 to 132 atoms): 266 to 267 s each on 16 vCPUs (AMD EPYC, Intel Xeon)."]}